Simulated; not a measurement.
{"series": "Thermal ALD on Pt(111) with O2", "what_changes": "the metal's precursor", "about": "These values are gathered from the members' own records, and the series may have further members that aren't given here. A pair of members is compared in the methods that have both. The methods disagree on it if two put it in opposite orders, each by more than any stated margin, and it's otherwise too close to tell if one is within that margin. Signs are counted likewise. A percentage is null where the mean size is within the margin. Agreement between methods doesn't show that they're right.", "quantities": [{"quantity": "the lowest temperature at which the film grows, limited or not, in K", "methods_and_checks": ["Our own mean-field simulations of thermal ALD on one face of the film, every 25 °C from 50 to 650 °C, with rate constants from plane-wave DFT: rev-vdW-DF2's structures and vibrations, and each functional's single points. Doses are 10 Pa of the precursor for 2 s and 100 Pa of each co-reactant for 10 s. optB88-vdW is close kin to rev-vdW-DF2, and RPBE has no dispersion, which can give a molecule a false barrier to landing. The model has only the film's own surface and buries free carbon only where a quantity says so, so it can miss the decomposition that ends a real window. It assumes that by-products never return, so that an uphill cycle can run, that a dose of Si or B limits itself, and that just one layer of a compound film can react in a cycle, and mixes freely. It also assumes that H and a co-reactant's own species don't crowd the precursor's, though in DFT's layers they do. Many windows rest on that, so a note gives rev-vdW-DF2's value with shared crowding where it differs. Each cycle has its own list of steps, whose choice can change a carbon-bearing precursor's growth hundreds of times, and decide whether there is any. A full layer can jam, since a step's products need their whole size in it, which can give a false lack of growth. Growth can be very sensitive to those sizes: making one residue 7% smaller cut one cycle's a hundredfold, and giving fragments that differ only in H their own sizes, in place of one, moved some onsets by over 200 K, in several functionals alike. Growth counts as the film's where it's near its composition, the precursor doesn't go on depositing with its residues, and no one foreign solid stays favoured, with over one atom a nm² of its foreign elements on the face, through all the doses (in unlimited growth, the precursor's) of the last cycle, or of most of the last ones where they swing. One usually is after some dose, so a real film may be impure. Growth doesn't count as self-limited where a longer dose of the precursor, or of a co-reactant with Al or Zn, was found to raise the deposit steeply, to several layers. All four functionals put every checked deposition from a halide, a carbonyl or RuO4 too far uphill, by about half of its enthalpy's mean size, so a lack of growth, or etching, may be false even where they agree. This model missed our pass mark against published processes (70% of each outcome right, and temperatures within 50 K, better than guessing their median and 75% in order). So did an earlier version, whose cases guided its changes. It ran at its own doses, on flat faces, and is fitted to no case, but wasn't built blind to any. Growth counted, self-limited or not, at any temperature that the paper tried, unless one foreign solid stayed favoured. The figures are rev-vdW-DF2's. Its new cases are too few for a pass. Of 6 processes that grew the metal, it grew it in 3, but all of those are just old cases with one more dose. In 6 that grew an oxide or a nitride, it grew no metal, but nothing else either. For 7 precursors, its temperatures of decomposition were a mean 219 K from the published ones (42% of the absolute temperature; +162 K with its sign), or 120 K (23%; +40 K) if their carbon can become graphite, against 85 K for guessing their median. Many of the published ones are only upper bounds, and one is disputed. On the old cases, which are no test of the changes, it grew the metal in 19 of the 24 that did (RPBE in 4, and rev-vdW-DF2 in 2 if every adsorbate crowds every other), and wrongly in 3 of the 11 that didn't. It was off by 78 K (16%; +58 K) in 18 lowest reported temperatures of growth, against 47 K for guessing, and by 267 K (50%; +255 K) in 8 of decomposition, or 126 K (24%; +37 K) with graphite, against 86 K. Temperatures outside 50 to 650 °C count as those ends, and without graphite 9 of the 15 precursors didn't decompose below 650 °C. Most of the processes that grew the metal burn the ligands of Ru, Rh or Ir, and none confirms the model's growth from a chloride, or of a silicide or an aluminide. The model also missed our pass mark on published processes for Co, Cu, Ni, Pt, W and four nitrides, with no silicide or aluminide among them. They were listed beforehand, but the model was then changed after runs on closely related cycles, and a few weren't calculated. In rev-vdW-DF2 it grew the metal in 13 of 15 that did (7 if every adsorbate crowds every other, and 4 in RPBE), though two of those were only a Cu precursor's own decomposition. The count stayed at 13 until more of nitrogen's steps were added, which made it 14, but that came after these results had been seen, so the gain is no test. It grew the metal in just 2 of 12 more that had been set aside as poorer tests. It grew a conducting nitride in 2 of 10 that did, and only from 450 °C. Of 28 that gave an oxide, another nitride or nothing, it wrongly grew the conductor in 11 (4 with that crowding), and nothing in 14. With O₂ or O₃ as the only co-reactant, all 12 processes of Co, Cu, Ni and W really gave oxides, but it gave the metal in 7. It was off by a mean 122 K (23% of the absolute temperature; +89 K with its sign) in 11 lowest reported temperatures of growth, most of all on the nitrides, against 79 K for guessing their median. In 11 temperatures of decomposition, many only bounds and none on Cu or Ni, it was off by 264 K (51%; +264 K), or 135 K (26%; +84 K) with graphite, against 66 K. Those figures count as 650 °C the 2 that didn't grow below that, and the 7 that didn't decompose (1 with graphite)."], "members": [{"member": "Pt(CH2CHCH2)2", "note": "None up to 923 K in RPBE. With shared crowding, 573 K. The cycles already deposit from 373 K in rev-vdW-DF2 (solid C), 398 K in r²SCAN+rVV10 (solid C), 323 K in optB88-vdW (solid C) and 473 K in RPBE (solid C), and only the favouring of that solid keeps this from counting. How much of it would form wasn't calculated. At 300 °C rev-vdW-DF2 favours solid C after Pt(CH2CHCH2)2, by 1.39 eV an atom; and Pt3O4 after O2, by 0.12 eV an atom. The model keeps such atoms on top, for another dose to remove, so a real film may be less pure, or that solid. As the precursor lands, a ligand already lets go of much of its hold on the metal, so its binding includes that, and its first barriers aren't those of the whole molecule. Whether a search finds such a form is partly chance, and can make similar precursors' binding differ by over 2 eV. The precursor's carbon has no sink in the model's main runs, so any that stays shuts the face, and limits the growth by assumption. A lack of deposition by the precursor alone, or a window's upper end, is therefore no sign that it's stable. In the other limit, if its carbon can also become graphite with no barrier, which may be too easy, the precursor alone first goes on depositing at 50 °C in rev-vdW-DF2. Only bare C atoms and chains become graphite, so any other fragments can jam the face, and delay that by over 100 K. PtO2 leaves as fast as its vapour pressure in the model allows at 450 to 500 °C in optB88-vdW. That rate is an upper bound, and the pressure can be several powers of ten off, so any etching, onset or end of growth there is unsure. Growth counts as self-limited at 275 to 325 °C in rev-vdW-DF2; 300 to 400 °C in r²SCAN+rVV10; 300 °C in optB88-vdW, though it's unlimited at a lower temperature. Only thresholds tell the two apart, so it may still rise in step with the dose. At 125 °C in r²SCAN+rVV10 the cycles don't settle, but swing, and their mean is given. Such swings need the model's uniform layer, and may not be real.", "rev-vdW-DF2": 548.0, "r²SCAN+rVV10": 598.0, "optB88-vdW": 573.0}, {"member": "Pt(CH3)2(CO)2", "note": "None up to 923 K in rev-vdW-DF2, r²SCAN+rVV10, optB88-vdW and RPBE. The cycles already deposit from 398 K in rev-vdW-DF2 (solid C), 423 K in r²SCAN+rVV10 (solid C), 398 K in optB88-vdW (solid C) and 373 K in RPBE (solid C), and only the favouring of that solid keeps this from counting. How much of it would form wasn't calculated. The precursor's carbon has no sink in the model's main runs, so any that stays shuts the face, and limits the growth by assumption. A lack of deposition by the precursor alone, or a window's upper end, is therefore no sign that it's stable. In the other limit, if its carbon can also become graphite with no barrier, which may be too easy, the precursor alone first goes on depositing at 125 °C in rev-vdW-DF2. Only bare C atoms and chains become graphite, so any other fragments can jam the face, and delay that by over 100 K. PtO2 leaves as fast as its vapour pressure in the model allows at 450 to 500 °C in optB88-vdW. That rate is an upper bound, and the pressure can be several powers of ten off, so any etching, onset or end of growth there is unsure. Growth counts as self-limited at 175 to 200 °C in RPBE, though it's unlimited at a lower temperature. Only thresholds tell the two apart, so it may still rise in step with the dose."}, {"member": "Pt(CH3)2(cod)", "note": "None up to 923 K in RPBE. With shared crowding, none. The cycles already deposit from 448 K in rev-vdW-DF2 (solid C), 523 K in r²SCAN+rVV10 (solid C) and 448 K in optB88-vdW (solid C), and only the favouring of that solid keeps this from counting. How much of it would form wasn't calculated. At 325 °C rev-vdW-DF2 favours solid C after Pt(CH3)2(cod), by 1.04 eV an atom; and Pt3O4 after O2, by 0.10 eV an atom. The model keeps such atoms on top, for another dose to remove, so a real film may be less pure, or that solid. As the precursor lands, a ligand already lets go of much of its hold on the metal, so its binding includes that, and its first barriers aren't those of the whole molecule. Whether a search finds such a form is partly chance, and can make similar precursors' binding differ by over 2 eV. The precursor's carbon has no sink in the model's main runs, so any that stays shuts the face, and limits the growth by assumption. A lack of deposition by the precursor alone, or a window's upper end, is therefore no sign that it's stable. In the other limit, if its carbon can also become graphite with no barrier, which may be too easy, the precursor alone first goes on depositing at 450 °C in rev-vdW-DF2. Only bare C atoms and chains become graphite, so any other fragments can jam the face, and delay that by over 100 K. PtO2 leaves as fast as its vapour pressure in the model allows at 450 to 500 °C in optB88-vdW. That rate is an upper bound, and the pressure can be several powers of ten off, so any etching, onset or end of growth there is unsure. Up to 400 °C the film is etched as PtO2 in only some functionals (300 to 400 °C in RPBE), so that may be their error. At 300 °C that gas's vapour pressure is about 1e-11 Pa in rev-vdW-DF2, 1e-18 Pa in r²SCAN+rVV10, 1e-12 Pa in optB88-vdW and 1e2 Pa in RPBE.", "rev-vdW-DF2": 523.0, "r²SCAN+rVV10": 623.0, "optB88-vdW": 523.0}, {"member": "Pt(CH3)3Cp", "note": "None up to 923 K in RPBE. With shared crowding, 523 K. The cycles already deposit from 423 K in rev-vdW-DF2 (solid C), 523 K in r²SCAN+rVV10 (solid C) and 423 K in optB88-vdW (solid C), and only the favouring of that solid keeps this from counting. How much of it would form wasn't calculated. At 325 °C rev-vdW-DF2 favours solid C after Pt(CH3)3Cp, by 1.01 eV an atom; and Pt3O4 after O2, by 0.10 eV an atom. The model keeps such atoms on top, for another dose to remove, so a real film may be less pure, or that solid. As the precursor lands, a ligand already lets go of much of its hold on the metal, so its binding includes that, and its first barriers aren't those of the whole molecule. Whether a search finds such a form is partly chance, and can make similar precursors' binding differ by over 2 eV. The precursor's carbon has no sink in the model's main runs, so any that stays shuts the face, and limits the growth by assumption. A lack of deposition by the precursor alone, or a window's upper end, is therefore no sign that it's stable. In the other limit, if its carbon can also become graphite with no barrier, which may be too easy, the precursor alone first goes on depositing at 425 °C in rev-vdW-DF2. Only bare C atoms and chains become graphite, so any other fragments can jam the face, and delay that by over 100 K. PtO2 leaves as fast as its vapour pressure in the model allows at 450 to 500 °C in optB88-vdW. That rate is an upper bound, and the pressure can be several powers of ten off, so any etching, onset or end of growth there is unsure. Up to 400 °C the film is etched as PtO2 in only some functionals (300 to 400 °C in RPBE), so that may be their error. At 300 °C that gas's vapour pressure is about 1e-11 Pa in rev-vdW-DF2, 1e-18 Pa in r²SCAN+rVV10, 1e-12 Pa in optB88-vdW and 1e2 Pa in RPBE.", "rev-vdW-DF2": 498.0, "r²SCAN+rVV10": 623.0, "optB88-vdW": 498.0}, {"member": "Pt(MeCp)(CH3)3", "note": "None up to 923 K in RPBE. With shared crowding, 573 K. The cycles already deposit from 448 K in rev-vdW-DF2 (solid C), 548 K in r²SCAN+rVV10 (solid C) and 448 K in optB88-vdW (solid C), and only the favouring of that solid keeps this from counting. How much of it would form wasn't calculated. At 325 °C rev-vdW-DF2 favours solid C after Pt(MeCp)(CH3)3, by 0.99 eV an atom; and Pt3O4 after O2, by 0.10 eV an atom. The model keeps such atoms on top, for another dose to remove, so a real film may be less pure, or that solid. The precursor's carbon has no sink in the model's main runs, so any that stays shuts the face, and limits the growth by assumption. A lack of deposition by the precursor alone, or a window's upper end, is therefore no sign that it's stable. In the other limit, if its carbon can also become graphite with no barrier, which may be too easy, the precursor alone first goes on depositing at 425 °C in rev-vdW-DF2. Only bare C atoms and chains become graphite, so any other fragments can jam the face, and delay that by over 100 K. PtO2 leaves as fast as its vapour pressure in the model allows at 450 to 500 °C in optB88-vdW. That rate is an upper bound, and the pressure can be several powers of ten off, so any etching, onset or end of growth there is unsure. Up to 400 °C the film is etched as PtO2 in only some functionals (300 to 400 °C in RPBE), so that may be their error. At 300 °C that gas's vapour pressure is about 1e-11 Pa in rev-vdW-DF2, 1e-18 Pa in r²SCAN+rVV10, 1e-12 Pa in optB88-vdW and 1e2 Pa in RPBE.", "rev-vdW-DF2": 523.0, "r²SCAN+rVV10": 623.0, "optB88-vdW": 523.0}, {"member": "Pt(PF3)4", "note": "None up to 923 K in RPBE. Perhaps lower in rev-vdW-DF2, r²SCAN+rVV10 and optB88-vdW. With shared crowding, 373 K. At 75 °C rev-vdW-DF2 favours solid Pt3O4 after O2, by 0.13 eV an atom. The model keeps such atoms on top, for another dose to remove, so a real film may be less pure, or that solid. PtO2 leaves as fast as its vapour pressure in the model allows at 450 to 500 °C in optB88-vdW. That rate is an upper bound, and the pressure can be several powers of ten off, so any etching, onset or end of growth there is unsure. Up to 400 °C the film is etched as PtO2 in only some functionals (300 to 400 °C in RPBE), so that may be their error. At 300 °C that gas's vapour pressure is about 1e-11 Pa in rev-vdW-DF2, 1e-18 Pa in r²SCAN+rVV10, 1e-12 Pa in optB88-vdW and 1e2 Pa in RPBE.", "rev-vdW-DF2": 323.0, "r²SCAN+rVV10": 323.0, "optB88-vdW": 323.0}, {"member": "Pt(acac)2", "note": "None up to 923 K in RPBE. With shared crowding, 573 K. The cycles already deposit from 398 K in rev-vdW-DF2 (solid C), 423 K in r²SCAN+rVV10 (solid C) and 398 K in optB88-vdW (solid C), and only the favouring of that solid keeps this from counting. How much of it would form wasn't calculated. At 325 °C rev-vdW-DF2 favours solid C after Pt(acac)2, by 1.12 eV an atom; and Pt3O4 after O2, by 0.10 eV an atom. The model keeps such atoms on top, for another dose to remove, so a real film may be less pure, or that solid. The precursor's carbon has no sink in the model's main runs, so any that stays shuts the face, and limits the growth by assumption. A lack of deposition by the precursor alone, or a window's upper end, is therefore no sign that it's stable. In the other limit, if its carbon can also become graphite with no barrier, which may be too easy, the precursor alone first goes on depositing at 175 °C in rev-vdW-DF2. Only bare C atoms and chains become graphite, so any other fragments can jam the face, and delay that by over 100 K. PtO2 leaves as fast as its vapour pressure in the model allows at 450 to 500 °C in optB88-vdW. That rate is an upper bound, and the pressure can be several powers of ten off, so any etching, onset or end of growth there is unsure. Up to 400 °C the film is etched as PtO2 in only some functionals (300 to 400 °C in RPBE), so that may be their error. At 300 °C that gas's vapour pressure is about 1e-11 Pa in rev-vdW-DF2, 1e-18 Pa in r²SCAN+rVV10, 1e-12 Pa in optB88-vdW and 1e2 Pa in RPBE.", "rev-vdW-DF2": 523.0, "r²SCAN+rVV10": 598.0, "optB88-vdW": 523.0}], "agreement": {"all methods": {"on_each_member's_sign": {"agree": 6, "disagree": 0}, "on_each_pair's_order": {"agree": 5, "disagree": 0, "too_close_to_tell": 10}}, "r²SCAN+rVV10 against rev-vdW-DF2": {"on_each_member's_sign": {"agree": 6, "disagree": 0}, "on_each_pair's_order": {"agree": 5, "disagree": 0, "too_close_to_tell": 10}, "mean_absolute_difference_as_percent_of_the_mean_size": 15.3, "mean_absolute_difference_in_changes_between_members_as_percent_of_their_mean_size": 66.7}, "optB88-vdW against rev-vdW-DF2": {"on_each_member's_sign": {"agree": 6, "disagree": 0}, "on_each_pair's_order": {"agree": 6, "disagree": 0, "too_close_to_tell": 9}, "mean_difference": 4.17, "mean_absolute_difference_as_percent_of_the_mean_size": 0.9, "mean_absolute_difference_in_changes_between_members_as_percent_of_their_mean_size": 10.4}}}, {"quantity": "the lowest temperature at which the precursor by itself goes on depositing its metal, or a carbide, nitride, oxide or phosphide of it, in K", "methods_and_checks": ["Our own mean-field simulations of thermal ALD on one face of the film, every 25 °C from 50 to 650 °C, with rate constants from plane-wave DFT: rev-vdW-DF2's structures and vibrations, and each functional's single points. Doses are 10 Pa of the precursor for 2 s and 100 Pa of each co-reactant for 10 s. optB88-vdW is close kin to rev-vdW-DF2, and RPBE has no dispersion, which can give a molecule a false barrier to landing. The model has only the film's own surface and buries free carbon only where a quantity says so, so it can miss the decomposition that ends a real window. It assumes that by-products never return, so that an uphill cycle can run, that a dose of Si or B limits itself, and that just one layer of a compound film can react in a cycle, and mixes freely. It also assumes that H and a co-reactant's own species don't crowd the precursor's, though in DFT's layers they do. Many windows rest on that, so a note gives rev-vdW-DF2's value with shared crowding where it differs. Each cycle has its own list of steps, whose choice can change a carbon-bearing precursor's growth hundreds of times, and decide whether there is any. A full layer can jam, since a step's products need their whole size in it, which can give a false lack of growth. Growth can be very sensitive to those sizes: making one residue 7% smaller cut one cycle's a hundredfold, and giving fragments that differ only in H their own sizes, in place of one, moved some onsets by over 200 K, in several functionals alike. Growth counts as the film's where it's near its composition, the precursor doesn't go on depositing with its residues, and no one foreign solid stays favoured, with over one atom a nm² of its foreign elements on the face, through all the doses (in unlimited growth, the precursor's) of the last cycle, or of most of the last ones where they swing. One usually is after some dose, so a real film may be impure. Growth doesn't count as self-limited where a longer dose of the precursor, or of a co-reactant with Al or Zn, was found to raise the deposit steeply, to several layers. All four functionals put every checked deposition from a halide, a carbonyl or RuO4 too far uphill, by about half of its enthalpy's mean size, so a lack of growth, or etching, may be false even where they agree. This model missed our pass mark against published processes (70% of each outcome right, and temperatures within 50 K, better than guessing their median and 75% in order). So did an earlier version, whose cases guided its changes. It ran at its own doses, on flat faces, and is fitted to no case, but wasn't built blind to any. Growth counted, self-limited or not, at any temperature that the paper tried, unless one foreign solid stayed favoured. The figures are rev-vdW-DF2's. Its new cases are too few for a pass. Of 6 processes that grew the metal, it grew it in 3, but all of those are just old cases with one more dose. In 6 that grew an oxide or a nitride, it grew no metal, but nothing else either. For 7 precursors, its temperatures of decomposition were a mean 219 K from the published ones (42% of the absolute temperature; +162 K with its sign), or 120 K (23%; +40 K) if their carbon can become graphite, against 85 K for guessing their median. Many of the published ones are only upper bounds, and one is disputed. On the old cases, which are no test of the changes, it grew the metal in 19 of the 24 that did (RPBE in 4, and rev-vdW-DF2 in 2 if every adsorbate crowds every other), and wrongly in 3 of the 11 that didn't. It was off by 78 K (16%; +58 K) in 18 lowest reported temperatures of growth, against 47 K for guessing, and by 267 K (50%; +255 K) in 8 of decomposition, or 126 K (24%; +37 K) with graphite, against 86 K. Temperatures outside 50 to 650 °C count as those ends, and without graphite 9 of the 15 precursors didn't decompose below 650 °C. Most of the processes that grew the metal burn the ligands of Ru, Rh or Ir, and none confirms the model's growth from a chloride, or of a silicide or an aluminide. The model also missed our pass mark on published processes for Co, Cu, Ni, Pt, W and four nitrides, with no silicide or aluminide among them. They were listed beforehand, but the model was then changed after runs on closely related cycles, and a few weren't calculated. In rev-vdW-DF2 it grew the metal in 13 of 15 that did (7 if every adsorbate crowds every other, and 4 in RPBE), though two of those were only a Cu precursor's own decomposition. The count stayed at 13 until more of nitrogen's steps were added, which made it 14, but that came after these results had been seen, so the gain is no test. It grew the metal in just 2 of 12 more that had been set aside as poorer tests. It grew a conducting nitride in 2 of 10 that did, and only from 450 °C. Of 28 that gave an oxide, another nitride or nothing, it wrongly grew the conductor in 11 (4 with that crowding), and nothing in 14. With O₂ or O₃ as the only co-reactant, all 12 processes of Co, Cu, Ni and W really gave oxides, but it gave the metal in 7. It was off by a mean 122 K (23% of the absolute temperature; +89 K with its sign) in 11 lowest reported temperatures of growth, most of all on the nitrides, against 79 K for guessing their median. In 11 temperatures of decomposition, many only bounds and none on Cu or Ni, it was off by 264 K (51%; +264 K), or 135 K (26%; +84 K) with graphite, against 66 K. Those figures count as 650 °C the 2 that didn't grow below that, and the 7 that didn't decompose (1 with graphite)."], "members": [{"member": "Pt(CH2CHCH2)2", "note": "Perhaps lower in rev-vdW-DF2, r²SCAN+rVV10 and optB88-vdW. As the precursor lands, a ligand already lets go of much of its hold on the metal, so its binding includes that, and its first barriers aren't those of the whole molecule. Whether a search finds such a form is partly chance, and can make similar precursors' binding differ by over 2 eV. The precursor's carbon has no sink in the model's main runs, so any that stays shuts the face, and limits the growth by assumption. A lack of deposition by the precursor alone, or a window's upper end, is therefore no sign that it's stable. In the other limit, if its carbon can also become graphite with no barrier, which may be too easy, the precursor alone first goes on depositing at 50 °C in rev-vdW-DF2. Only bare C atoms and chains become graphite, so any other fragments can jam the face, and delay that by over 100 K.", "rev-vdW-DF2": 323.0, "r²SCAN+rVV10": 323.0, "optB88-vdW": 323.0, "RPBE": 473.0}, {"member": "Pt(CH3)2(CO)2", "note": "With shared crowding, 473 K. The precursor's carbon has no sink in the model's main runs, so any that stays shuts the face, and limits the growth by assumption. A lack of deposition by the precursor alone, or a window's upper end, is therefore no sign that it's stable. In the other limit, if its carbon can also become graphite with no barrier, which may be too easy, the precursor alone first goes on depositing at 125 °C in rev-vdW-DF2. Only bare C atoms and chains become graphite, so any other fragments can jam the face, and delay that by over 100 K.", "rev-vdW-DF2": 398.0, "r²SCAN+rVV10": 398.0, "optB88-vdW": 398.0, "RPBE": 398.0}, {"member": "Pt(CH3)2(cod)", "note": "No temperature can be given in rev-vdW-DF2, r²SCAN+rVV10, optB88-vdW and RPBE. As the precursor lands, a ligand already lets go of much of its hold on the metal, so its binding includes that, and its first barriers aren't those of the whole molecule. Whether a search finds such a form is partly chance, and can make similar precursors' binding differ by over 2 eV. The precursor's carbon has no sink in the model's main runs, so any that stays shuts the face, and limits the growth by assumption. A lack of deposition by the precursor alone, or a window's upper end, is therefore no sign that it's stable. In the other limit, if its carbon can also become graphite with no barrier, which may be too easy, the precursor alone first goes on depositing at 450 °C in rev-vdW-DF2. Only bare C atoms and chains become graphite, so any other fragments can jam the face, and delay that by over 100 K."}, {"member": "Pt(CH3)3Cp", "note": "No temperature can be given in rev-vdW-DF2, r²SCAN+rVV10 and RPBE. As the precursor lands, a ligand already lets go of much of its hold on the metal, so its binding includes that, and its first barriers aren't those of the whole molecule. Whether a search finds such a form is partly chance, and can make similar precursors' binding differ by over 2 eV. The precursor's carbon has no sink in the model's main runs, so any that stays shuts the face, and limits the growth by assumption. A lack of deposition by the precursor alone, or a window's upper end, is therefore no sign that it's stable. In the other limit, if its carbon can also become graphite with no barrier, which may be too easy, the precursor alone first goes on depositing at 425 °C in rev-vdW-DF2. Only bare C atoms and chains become graphite, so any other fragments can jam the face, and delay that by over 100 K.", "optB88-vdW": 923.0}, {"member": "Pt(MeCp)(CH3)3", "note": "No temperature can be given in rev-vdW-DF2, r²SCAN+rVV10 and RPBE. The precursor's carbon has no sink in the model's main runs, so any that stays shuts the face, and limits the growth by assumption. A lack of deposition by the precursor alone, or a window's upper end, is therefore no sign that it's stable. In the other limit, if its carbon can also become graphite with no barrier, which may be too easy, the precursor alone first goes on depositing at 425 °C in rev-vdW-DF2. Only bare C atoms and chains become graphite, so any other fragments can jam the face, and delay that by over 100 K.", "optB88-vdW": 923.0}, {"member": "Pt(PF3)4", "note": "None up to 923 K in RPBE. Perhaps lower in rev-vdW-DF2, r²SCAN+rVV10 and optB88-vdW.", "rev-vdW-DF2": 323.0, "r²SCAN+rVV10": 323.0, "optB88-vdW": 323.0}, {"member": "Pt(acac)2", "note": "No temperature can be given in rev-vdW-DF2 and RPBE. The precursor's carbon has no sink in the model's main runs, so any that stays shuts the face, and limits the growth by assumption. A lack of deposition by the precursor alone, or a window's upper end, is therefore no sign that it's stable. In the other limit, if its carbon can also become graphite with no barrier, which may be too easy, the precursor alone first goes on depositing at 175 °C in rev-vdW-DF2. Only bare C atoms and chains become graphite, so any other fragments can jam the face, and delay that by over 100 K.", "r²SCAN+rVV10": 673.0, "optB88-vdW": 598.0}], "agreement": {"all methods but RPBE": {"on_each_member's_sign": {"agree": 4, "disagree": 0}, "on_each_pair's_order": {"agree": 5, "disagree": 0, "too_close_to_tell": 1}}, "all methods": {"on_each_member's_sign": {"agree": 4, "disagree": 0}, "on_each_pair's_order": {"agree": 4, "disagree": 1, "too_close_to_tell": 1}}, "r²SCAN+rVV10 against optB88-vdW": {"on_each_member's_sign": {"agree": 4, "disagree": 0}, "on_each_pair's_order": {"agree": 5, "disagree": 0, "too_close_to_tell": 1}, "mean_difference": 18.8, "mean_absolute_difference_as_percent_of_the_mean_size": 4.6}, "rev-vdW-DF2 against optB88-vdW": {"on_each_member's_sign": {"agree": 3, "disagree": 0}, "on_each_pair's_order": {"agree": 2, "disagree": 0, "too_close_to_tell": 1}, "mean_difference": 0.0, "mean_absolute_difference_as_percent_of_the_mean_size": 0.0, "mean_absolute_difference_in_changes_between_members_as_percent_of_their_mean_size": 0.0}, "RPBE against optB88-vdW": {"on_each_member's_sign": {"agree": 2, "disagree": 0}, "on_each_pair's_order": {"agree": 0, "disagree": 1}, "mean_absolute_difference_as_percent_of_the_mean_size": 20.8, "mean_absolute_difference_in_changes_between_members_as_percent_of_their_mean_size": 200.0}}}, {"quantity": "the lowest temperature at which one dose of the precursor by itself leaves a C atom a nm² in broken ligands, in K", "methods_and_checks": ["Our own mean-field simulations of thermal ALD on one face of the film, every 25 °C from 50 to 650 °C, with rate constants from plane-wave DFT: rev-vdW-DF2's structures and vibrations, and each functional's single points. Doses are 10 Pa of the precursor for 2 s and 100 Pa of each co-reactant for 10 s. optB88-vdW is close kin to rev-vdW-DF2, and RPBE has no dispersion, which can give a molecule a false barrier to landing. The model has only the film's own surface and buries free carbon only where a quantity says so, so it can miss the decomposition that ends a real window. It assumes that by-products never return, so that an uphill cycle can run, that a dose of Si or B limits itself, and that just one layer of a compound film can react in a cycle, and mixes freely. It also assumes that H and a co-reactant's own species don't crowd the precursor's, though in DFT's layers they do. Many windows rest on that, so a note gives rev-vdW-DF2's value with shared crowding where it differs. Each cycle has its own list of steps, whose choice can change a carbon-bearing precursor's growth hundreds of times, and decide whether there is any. A full layer can jam, since a step's products need their whole size in it, which can give a false lack of growth. Growth can be very sensitive to those sizes: making one residue 7% smaller cut one cycle's a hundredfold, and giving fragments that differ only in H their own sizes, in place of one, moved some onsets by over 200 K, in several functionals alike. Growth counts as the film's where it's near its composition, the precursor doesn't go on depositing with its residues, and no one foreign solid stays favoured, with over one atom a nm² of its foreign elements on the face, through all the doses (in unlimited growth, the precursor's) of the last cycle, or of most of the last ones where they swing. One usually is after some dose, so a real film may be impure. Growth doesn't count as self-limited where a longer dose of the precursor, or of a co-reactant with Al or Zn, was found to raise the deposit steeply, to several layers. All four functionals put every checked deposition from a halide, a carbonyl or RuO4 too far uphill, by about half of its enthalpy's mean size, so a lack of growth, or etching, may be false even where they agree. This model missed our pass mark against published processes (70% of each outcome right, and temperatures within 50 K, better than guessing their median and 75% in order). So did an earlier version, whose cases guided its changes. It ran at its own doses, on flat faces, and is fitted to no case, but wasn't built blind to any. Growth counted, self-limited or not, at any temperature that the paper tried, unless one foreign solid stayed favoured. The figures are rev-vdW-DF2's. Its new cases are too few for a pass. Of 6 processes that grew the metal, it grew it in 3, but all of those are just old cases with one more dose. In 6 that grew an oxide or a nitride, it grew no metal, but nothing else either. For 7 precursors, its temperatures of decomposition were a mean 219 K from the published ones (42% of the absolute temperature; +162 K with its sign), or 120 K (23%; +40 K) if their carbon can become graphite, against 85 K for guessing their median. Many of the published ones are only upper bounds, and one is disputed. On the old cases, which are no test of the changes, it grew the metal in 19 of the 24 that did (RPBE in 4, and rev-vdW-DF2 in 2 if every adsorbate crowds every other), and wrongly in 3 of the 11 that didn't. It was off by 78 K (16%; +58 K) in 18 lowest reported temperatures of growth, against 47 K for guessing, and by 267 K (50%; +255 K) in 8 of decomposition, or 126 K (24%; +37 K) with graphite, against 86 K. Temperatures outside 50 to 650 °C count as those ends, and without graphite 9 of the 15 precursors didn't decompose below 650 °C. Most of the processes that grew the metal burn the ligands of Ru, Rh or Ir, and none confirms the model's growth from a chloride, or of a silicide or an aluminide. The model also missed our pass mark on published processes for Co, Cu, Ni, Pt, W and four nitrides, with no silicide or aluminide among them. They were listed beforehand, but the model was then changed after runs on closely related cycles, and a few weren't calculated. In rev-vdW-DF2 it grew the metal in 13 of 15 that did (7 if every adsorbate crowds every other, and 4 in RPBE), though two of those were only a Cu precursor's own decomposition. The count stayed at 13 until more of nitrogen's steps were added, which made it 14, but that came after these results had been seen, so the gain is no test. It grew the metal in just 2 of 12 more that had been set aside as poorer tests. It grew a conducting nitride in 2 of 10 that did, and only from 450 °C. Of 28 that gave an oxide, another nitride or nothing, it wrongly grew the conductor in 11 (4 with that crowding), and nothing in 14. With O₂ or O₃ as the only co-reactant, all 12 processes of Co, Cu, Ni and W really gave oxides, but it gave the metal in 7. It was off by a mean 122 K (23% of the absolute temperature; +89 K with its sign) in 11 lowest reported temperatures of growth, most of all on the nitrides, against 79 K for guessing their median. In 11 temperatures of decomposition, many only bounds and none on Cu or Ni, it was off by 264 K (51%; +264 K), or 135 K (26%; +84 K) with graphite, against 66 K. Those figures count as 650 °C the 2 that didn't grow below that, and the 7 that didn't decompose (1 with graphite)."], "members": [{"member": "Pt(CH2CHCH2)2", "note": "Perhaps lower in rev-vdW-DF2, r²SCAN+rVV10 and optB88-vdW. As the precursor lands, a ligand already lets go of much of its hold on the metal, so its binding includes that, and its first barriers aren't those of the whole molecule. Whether a search finds such a form is partly chance, and can make similar precursors' binding differ by over 2 eV. The precursor's carbon has no sink in the model's main runs, so any that stays shuts the face, and limits the growth by assumption. A lack of deposition by the precursor alone, or a window's upper end, is therefore no sign that it's stable. In the other limit, if its carbon can also become graphite with no barrier, which may be too easy, the precursor alone first goes on depositing at 50 °C in rev-vdW-DF2. Only bare C atoms and chains become graphite, so any other fragments can jam the face, and delay that by over 100 K.", "rev-vdW-DF2": 323.0, "r²SCAN+rVV10": 323.0, "optB88-vdW": 323.0, "RPBE": 348.0}, {"member": "Pt(CH3)2(CO)2", "note": "Perhaps lower in rev-vdW-DF2, r²SCAN+rVV10, optB88-vdW and RPBE. The precursor's carbon has no sink in the model's main runs, so any that stays shuts the face, and limits the growth by assumption. A lack of deposition by the precursor alone, or a window's upper end, is therefore no sign that it's stable. In the other limit, if its carbon can also become graphite with no barrier, which may be too easy, the precursor alone first goes on depositing at 125 °C in rev-vdW-DF2. Only bare C atoms and chains become graphite, so any other fragments can jam the face, and delay that by over 100 K.", "rev-vdW-DF2": 323.0, "r²SCAN+rVV10": 323.0, "optB88-vdW": 323.0, "RPBE": 323.0}, {"member": "Pt(CH3)2(cod)", "note": "None up to 923 K in RPBE. Perhaps lower in rev-vdW-DF2, r²SCAN+rVV10 and optB88-vdW. As the precursor lands, a ligand already lets go of much of its hold on the metal, so its binding includes that, and its first barriers aren't those of the whole molecule. Whether a search finds such a form is partly chance, and can make similar precursors' binding differ by over 2 eV. The precursor's carbon has no sink in the model's main runs, so any that stays shuts the face, and limits the growth by assumption. A lack of deposition by the precursor alone, or a window's upper end, is therefore no sign that it's stable. In the other limit, if its carbon can also become graphite with no barrier, which may be too easy, the precursor alone first goes on depositing at 450 °C in rev-vdW-DF2. Only bare C atoms and chains become graphite, so any other fragments can jam the face, and delay that by over 100 K.", "rev-vdW-DF2": 323.0, "r²SCAN+rVV10": 323.0, "optB88-vdW": 323.0}, {"member": "Pt(CH3)3Cp", "note": "None up to 923 K in RPBE. Perhaps lower in rev-vdW-DF2, r²SCAN+rVV10 and optB88-vdW. As the precursor lands, a ligand already lets go of much of its hold on the metal, so its binding includes that, and its first barriers aren't those of the whole molecule. Whether a search finds such a form is partly chance, and can make similar precursors' binding differ by over 2 eV. The precursor's carbon has no sink in the model's main runs, so any that stays shuts the face, and limits the growth by assumption. A lack of deposition by the precursor alone, or a window's upper end, is therefore no sign that it's stable. In the other limit, if its carbon can also become graphite with no barrier, which may be too easy, the precursor alone first goes on depositing at 425 °C in rev-vdW-DF2. Only bare C atoms and chains become graphite, so any other fragments can jam the face, and delay that by over 100 K.", "rev-vdW-DF2": 323.0, "r²SCAN+rVV10": 323.0, "optB88-vdW": 323.0}, {"member": "Pt(MeCp)(CH3)3", "note": "None up to 923 K in RPBE. Perhaps lower in rev-vdW-DF2, r²SCAN+rVV10 and optB88-vdW. The precursor's carbon has no sink in the model's main runs, so any that stays shuts the face, and limits the growth by assumption. A lack of deposition by the precursor alone, or a window's upper end, is therefore no sign that it's stable. In the other limit, if its carbon can also become graphite with no barrier, which may be too easy, the precursor alone first goes on depositing at 425 °C in rev-vdW-DF2. Only bare C atoms and chains become graphite, so any other fragments can jam the face, and delay that by over 100 K.", "rev-vdW-DF2": 323.0, "r²SCAN+rVV10": 323.0, "optB88-vdW": 323.0}, {"member": "Pt(acac)2", "note": "None up to 923 K in RPBE. Perhaps lower in rev-vdW-DF2, r²SCAN+rVV10 and optB88-vdW. The precursor's carbon has no sink in the model's main runs, so any that stays shuts the face, and limits the growth by assumption. A lack of deposition by the precursor alone, or a window's upper end, is therefore no sign that it's stable. In the other limit, if its carbon can also become graphite with no barrier, which may be too easy, the precursor alone first goes on depositing at 175 °C in rev-vdW-DF2. Only bare C atoms and chains become graphite, so any other fragments can jam the face, and delay that by over 100 K.", "rev-vdW-DF2": 323.0, "r²SCAN+rVV10": 323.0, "optB88-vdW": 323.0}], "agreement": {"all methods but RPBE": {"on_each_member's_sign": {"agree": 6, "disagree": 0}, "on_each_pair's_order": {"agree": 0, "disagree": 0, "too_close_to_tell": 15}}, "all methods": {"on_each_member's_sign": {"agree": 6, "disagree": 0}, "on_each_pair's_order": {"agree": 0, "disagree": 0, "too_close_to_tell": 15}}, "r²SCAN+rVV10 against rev-vdW-DF2": {"on_each_member's_sign": {"agree": 6, "disagree": 0}, "on_each_pair's_order": {"agree": 0, "disagree": 0, "too_close_to_tell": 15}, "mean_difference": 0.0, "mean_absolute_difference_as_percent_of_the_mean_size": 0.0, "mean_absolute_difference_in_changes_between_members_as_percent_of_their_mean_size": null}, "optB88-vdW against rev-vdW-DF2": {"on_each_member's_sign": {"agree": 6, "disagree": 0}, "on_each_pair's_order": {"agree": 0, "disagree": 0, "too_close_to_tell": 15}, "mean_difference": 0.0, "mean_absolute_difference_as_percent_of_the_mean_size": 0.0, "mean_absolute_difference_in_changes_between_members_as_percent_of_their_mean_size": null}, "RPBE against rev-vdW-DF2": {"on_each_member's_sign": {"agree": 2, "disagree": 0}, "on_each_pair's_order": {"agree": 0, "disagree": 0, "too_close_to_tell": 1}, "mean_difference": 12.5, "mean_absolute_difference_as_percent_of_the_mean_size": 3.9, "mean_absolute_difference_in_changes_between_members_as_percent_of_their_mean_size": null}}}, {"quantity": "the lowest temperature at which the precursor by itself goes on depositing if its carbon can also become graphite with no barrier, in K", "methods_and_checks": ["Our own mean-field simulations of thermal ALD on one face of the film, every 25 °C from 50 to 650 °C, with rate constants from plane-wave DFT: rev-vdW-DF2's structures and vibrations, and each functional's single points. Doses are 10 Pa of the precursor for 2 s and 100 Pa of each co-reactant for 10 s. optB88-vdW is close kin to rev-vdW-DF2, and RPBE has no dispersion, which can give a molecule a false barrier to landing. The model has only the film's own surface and buries free carbon only where a quantity says so, so it can miss the decomposition that ends a real window. It assumes that by-products never return, so that an uphill cycle can run, that a dose of Si or B limits itself, and that just one layer of a compound film can react in a cycle, and mixes freely. It also assumes that H and a co-reactant's own species don't crowd the precursor's, though in DFT's layers they do. Many windows rest on that, so a note gives rev-vdW-DF2's value with shared crowding where it differs. Each cycle has its own list of steps, whose choice can change a carbon-bearing precursor's growth hundreds of times, and decide whether there is any. A full layer can jam, since a step's products need their whole size in it, which can give a false lack of growth. Growth can be very sensitive to those sizes: making one residue 7% smaller cut one cycle's a hundredfold, and giving fragments that differ only in H their own sizes, in place of one, moved some onsets by over 200 K, in several functionals alike. Growth counts as the film's where it's near its composition, the precursor doesn't go on depositing with its residues, and no one foreign solid stays favoured, with over one atom a nm² of its foreign elements on the face, through all the doses (in unlimited growth, the precursor's) of the last cycle, or of most of the last ones where they swing. One usually is after some dose, so a real film may be impure. Growth doesn't count as self-limited where a longer dose of the precursor, or of a co-reactant with Al or Zn, was found to raise the deposit steeply, to several layers. All four functionals put every checked deposition from a halide, a carbonyl or RuO4 too far uphill, by about half of its enthalpy's mean size, so a lack of growth, or etching, may be false even where they agree. This model missed our pass mark against published processes (70% of each outcome right, and temperatures within 50 K, better than guessing their median and 75% in order). So did an earlier version, whose cases guided its changes. It ran at its own doses, on flat faces, and is fitted to no case, but wasn't built blind to any. Growth counted, self-limited or not, at any temperature that the paper tried, unless one foreign solid stayed favoured. The figures are rev-vdW-DF2's. Its new cases are too few for a pass. Of 6 processes that grew the metal, it grew it in 3, but all of those are just old cases with one more dose. In 6 that grew an oxide or a nitride, it grew no metal, but nothing else either. For 7 precursors, its temperatures of decomposition were a mean 219 K from the published ones (42% of the absolute temperature; +162 K with its sign), or 120 K (23%; +40 K) if their carbon can become graphite, against 85 K for guessing their median. Many of the published ones are only upper bounds, and one is disputed. On the old cases, which are no test of the changes, it grew the metal in 19 of the 24 that did (RPBE in 4, and rev-vdW-DF2 in 2 if every adsorbate crowds every other), and wrongly in 3 of the 11 that didn't. It was off by 78 K (16%; +58 K) in 18 lowest reported temperatures of growth, against 47 K for guessing, and by 267 K (50%; +255 K) in 8 of decomposition, or 126 K (24%; +37 K) with graphite, against 86 K. Temperatures outside 50 to 650 °C count as those ends, and without graphite 9 of the 15 precursors didn't decompose below 650 °C. Most of the processes that grew the metal burn the ligands of Ru, Rh or Ir, and none confirms the model's growth from a chloride, or of a silicide or an aluminide. The model also missed our pass mark on published processes for Co, Cu, Ni, Pt, W and four nitrides, with no silicide or aluminide among them. They were listed beforehand, but the model was then changed after runs on closely related cycles, and a few weren't calculated. In rev-vdW-DF2 it grew the metal in 13 of 15 that did (7 if every adsorbate crowds every other, and 4 in RPBE), though two of those were only a Cu precursor's own decomposition. The count stayed at 13 until more of nitrogen's steps were added, which made it 14, but that came after these results had been seen, so the gain is no test. It grew the metal in just 2 of 12 more that had been set aside as poorer tests. It grew a conducting nitride in 2 of 10 that did, and only from 450 °C. Of 28 that gave an oxide, another nitride or nothing, it wrongly grew the conductor in 11 (4 with that crowding), and nothing in 14. With O₂ or O₃ as the only co-reactant, all 12 processes of Co, Cu, Ni and W really gave oxides, but it gave the metal in 7. It was off by a mean 122 K (23% of the absolute temperature; +89 K with its sign) in 11 lowest reported temperatures of growth, most of all on the nitrides, against 79 K for guessing their median. In 11 temperatures of decomposition, many only bounds and none on Cu or Ni, it was off by 264 K (51%; +264 K), or 135 K (26%; +84 K) with graphite, against 66 K. Those figures count as 650 °C the 2 that didn't grow below that, and the 7 that didn't decompose (1 with graphite)."], "members": [{"member": "Pt(CH2CHCH2)2", "note": "Perhaps lower in rev-vdW-DF2, r²SCAN+rVV10 and optB88-vdW. As the precursor lands, a ligand already lets go of much of its hold on the metal, so its binding includes that, and its first barriers aren't those of the whole molecule. Whether a search finds such a form is partly chance, and can make similar precursors' binding differ by over 2 eV. The precursor's carbon has no sink in the model's main runs, so any that stays shuts the face, and limits the growth by assumption. A lack of deposition by the precursor alone, or a window's upper end, is therefore no sign that it's stable. In the other limit, if its carbon can also become graphite with no barrier, which may be too easy, the precursor alone first goes on depositing at 50 °C in rev-vdW-DF2. Only bare C atoms and chains become graphite, so any other fragments can jam the face, and delay that by over 100 K.", "rev-vdW-DF2": 323.0, "r²SCAN+rVV10": 323.0, "optB88-vdW": 323.0, "RPBE": 473.0}, {"member": "Pt(CH3)2(CO)2", "note": "With shared crowding, 473 K. The precursor's carbon has no sink in the model's main runs, so any that stays shuts the face, and limits the growth by assumption. A lack of deposition by the precursor alone, or a window's upper end, is therefore no sign that it's stable. In the other limit, if its carbon can also become graphite with no barrier, which may be too easy, the precursor alone first goes on depositing at 125 °C in rev-vdW-DF2. Only bare C atoms and chains become graphite, so any other fragments can jam the face, and delay that by over 100 K.", "rev-vdW-DF2": 398.0, "r²SCAN+rVV10": 398.0, "optB88-vdW": 398.0, "RPBE": 398.0}, {"member": "Pt(CH3)2(cod)", "note": "No temperature can be given in RPBE. With shared crowding, 673 K. As the precursor lands, a ligand already lets go of much of its hold on the metal, so its binding includes that, and its first barriers aren't those of the whole molecule. Whether a search finds such a form is partly chance, and can make similar precursors' binding differ by over 2 eV. The precursor's carbon has no sink in the model's main runs, so any that stays shuts the face, and limits the growth by assumption. A lack of deposition by the precursor alone, or a window's upper end, is therefore no sign that it's stable. In the other limit, if its carbon can also become graphite with no barrier, which may be too easy, the precursor alone first goes on depositing at 450 °C in rev-vdW-DF2. Only bare C atoms and chains become graphite, so any other fragments can jam the face, and delay that by over 100 K.", "rev-vdW-DF2": 723.0, "r²SCAN+rVV10": 773.0, "optB88-vdW": 673.0}, {"member": "Pt(CH3)3Cp", "note": "No temperature can be given in RPBE. With shared crowding, 723 K. As the precursor lands, a ligand already lets go of much of its hold on the metal, so its binding includes that, and its first barriers aren't those of the whole molecule. Whether a search finds such a form is partly chance, and can make similar precursors' binding differ by over 2 eV. The precursor's carbon has no sink in the model's main runs, so any that stays shuts the face, and limits the growth by assumption. A lack of deposition by the precursor alone, or a window's upper end, is therefore no sign that it's stable. In the other limit, if its carbon can also become graphite with no barrier, which may be too easy, the precursor alone first goes on depositing at 425 °C in rev-vdW-DF2. Only bare C atoms and chains become graphite, so any other fragments can jam the face, and delay that by over 100 K.", "rev-vdW-DF2": 698.0, "r²SCAN+rVV10": 773.0, "optB88-vdW": 698.0}, {"member": "Pt(MeCp)(CH3)3", "note": "No temperature can be given in RPBE. With shared crowding, 673 K. The precursor's carbon has no sink in the model's main runs, so any that stays shuts the face, and limits the growth by assumption. A lack of deposition by the precursor alone, or a window's upper end, is therefore no sign that it's stable. In the other limit, if its carbon can also become graphite with no barrier, which may be too easy, the precursor alone first goes on depositing at 425 °C in rev-vdW-DF2. Only bare C atoms and chains become graphite, so any other fragments can jam the face, and delay that by over 100 K.", "rev-vdW-DF2": 698.0, "r²SCAN+rVV10": 748.0, "optB88-vdW": 498.0}, {"member": "Pt(acac)2", "note": "No temperature can be given in RPBE. With shared crowding, 473 K. The precursor's carbon has no sink in the model's main runs, so any that stays shuts the face, and limits the growth by assumption. A lack of deposition by the precursor alone, or a window's upper end, is therefore no sign that it's stable. In the other limit, if its carbon can also become graphite with no barrier, which may be too easy, the precursor alone first goes on depositing at 175 °C in rev-vdW-DF2. Only bare C atoms and chains become graphite, so any other fragments can jam the face, and delay that by over 100 K.", "rev-vdW-DF2": 448.0, "r²SCAN+rVV10": 423.0, "optB88-vdW": 473.0}], "agreement": {"all methods but RPBE": {"on_each_member's_sign": {"agree": 6, "disagree": 0}, "on_each_pair's_order": {"agree": 10, "disagree": 0, "too_close_to_tell": 5}}, "all methods": {"on_each_member's_sign": {"agree": 6, "disagree": 0}, "on_each_pair's_order": {"agree": 9, "disagree": 1, "too_close_to_tell": 5}}, "r²SCAN+rVV10 against rev-vdW-DF2": {"on_each_member's_sign": {"agree": 6, "disagree": 0}, "on_each_pair's_order": {"agree": 11, "disagree": 0, "too_close_to_tell": 4}, "mean_absolute_difference_as_percent_of_the_mean_size": 6.1, "mean_absolute_difference_in_changes_between_members_as_percent_of_their_mean_size": 22.2}, "optB88-vdW against rev-vdW-DF2": {"on_each_member's_sign": {"agree": 6, "disagree": 0}, "on_each_pair's_order": {"agree": 11, "disagree": 0, "too_close_to_tell": 4}, "mean_difference": -37.5, "mean_absolute_difference_as_percent_of_the_mean_size": 8.4, "mean_absolute_difference_in_changes_between_members_as_percent_of_their_mean_size": 40.5}, "RPBE against rev-vdW-DF2": {"on_each_member's_sign": {"agree": 2, "disagree": 0}, "on_each_pair's_order": {"agree": 0, "disagree": 1}, "mean_absolute_difference_as_percent_of_the_mean_size": 20.8, "mean_absolute_difference_in_changes_between_members_as_percent_of_their_mean_size": 200.0}}}, {"quantity": "the width of the film's window of self-limited growth up to 400 °C, in K (25 for each temperature in it)", "methods_and_checks": ["Our own mean-field simulations of thermal ALD on one face of the film, every 25 °C from 50 to 650 °C, with rate constants from plane-wave DFT: rev-vdW-DF2's structures and vibrations, and each functional's single points. Doses are 10 Pa of the precursor for 2 s and 100 Pa of each co-reactant for 10 s. optB88-vdW is close kin to rev-vdW-DF2, and RPBE has no dispersion, which can give a molecule a false barrier to landing. The model has only the film's own surface and buries free carbon only where a quantity says so, so it can miss the decomposition that ends a real window. It assumes that by-products never return, so that an uphill cycle can run, that a dose of Si or B limits itself, and that just one layer of a compound film can react in a cycle, and mixes freely. It also assumes that H and a co-reactant's own species don't crowd the precursor's, though in DFT's layers they do. Many windows rest on that, so a note gives rev-vdW-DF2's value with shared crowding where it differs. Each cycle has its own list of steps, whose choice can change a carbon-bearing precursor's growth hundreds of times, and decide whether there is any. A full layer can jam, since a step's products need their whole size in it, which can give a false lack of growth. Growth can be very sensitive to those sizes: making one residue 7% smaller cut one cycle's a hundredfold, and giving fragments that differ only in H their own sizes, in place of one, moved some onsets by over 200 K, in several functionals alike. Growth counts as the film's where it's near its composition, the precursor doesn't go on depositing with its residues, and no one foreign solid stays favoured, with over one atom a nm² of its foreign elements on the face, through all the doses (in unlimited growth, the precursor's) of the last cycle, or of most of the last ones where they swing. One usually is after some dose, so a real film may be impure. Growth doesn't count as self-limited where a longer dose of the precursor, or of a co-reactant with Al or Zn, was found to raise the deposit steeply, to several layers. All four functionals put every checked deposition from a halide, a carbonyl or RuO4 too far uphill, by about half of its enthalpy's mean size, so a lack of growth, or etching, may be false even where they agree. This model missed our pass mark against published processes (70% of each outcome right, and temperatures within 50 K, better than guessing their median and 75% in order). So did an earlier version, whose cases guided its changes. It ran at its own doses, on flat faces, and is fitted to no case, but wasn't built blind to any. Growth counted, self-limited or not, at any temperature that the paper tried, unless one foreign solid stayed favoured. The figures are rev-vdW-DF2's. Its new cases are too few for a pass. Of 6 processes that grew the metal, it grew it in 3, but all of those are just old cases with one more dose. In 6 that grew an oxide or a nitride, it grew no metal, but nothing else either. For 7 precursors, its temperatures of decomposition were a mean 219 K from the published ones (42% of the absolute temperature; +162 K with its sign), or 120 K (23%; +40 K) if their carbon can become graphite, against 85 K for guessing their median. Many of the published ones are only upper bounds, and one is disputed. On the old cases, which are no test of the changes, it grew the metal in 19 of the 24 that did (RPBE in 4, and rev-vdW-DF2 in 2 if every adsorbate crowds every other), and wrongly in 3 of the 11 that didn't. It was off by 78 K (16%; +58 K) in 18 lowest reported temperatures of growth, against 47 K for guessing, and by 267 K (50%; +255 K) in 8 of decomposition, or 126 K (24%; +37 K) with graphite, against 86 K. Temperatures outside 50 to 650 °C count as those ends, and without graphite 9 of the 15 precursors didn't decompose below 650 °C. Most of the processes that grew the metal burn the ligands of Ru, Rh or Ir, and none confirms the model's growth from a chloride, or of a silicide or an aluminide. The model also missed our pass mark on published processes for Co, Cu, Ni, Pt, W and four nitrides, with no silicide or aluminide among them. They were listed beforehand, but the model was then changed after runs on closely related cycles, and a few weren't calculated. In rev-vdW-DF2 it grew the metal in 13 of 15 that did (7 if every adsorbate crowds every other, and 4 in RPBE), though two of those were only a Cu precursor's own decomposition. The count stayed at 13 until more of nitrogen's steps were added, which made it 14, but that came after these results had been seen, so the gain is no test. It grew the metal in just 2 of 12 more that had been set aside as poorer tests. It grew a conducting nitride in 2 of 10 that did, and only from 450 °C. Of 28 that gave an oxide, another nitride or nothing, it wrongly grew the conductor in 11 (4 with that crowding), and nothing in 14. With O₂ or O₃ as the only co-reactant, all 12 processes of Co, Cu, Ni and W really gave oxides, but it gave the metal in 7. It was off by a mean 122 K (23% of the absolute temperature; +89 K with its sign) in 11 lowest reported temperatures of growth, most of all on the nitrides, against 79 K for guessing their median. In 11 temperatures of decomposition, many only bounds and none on Cu or Ni, it was off by 264 K (51%; +264 K), or 135 K (26%; +84 K) with graphite, against 66 K. Those figures count as 650 °C the 2 that didn't grow below that, and the 7 that didn't decompose (1 with graphite)."], "members": [{"member": "Pt(CH2CHCH2)2", "note": "With shared crowding, 25 K. The precursor's own deposition leaves 50 K of rev-vdW-DF2's window if its carbon can also become graphite with no barrier. At 300 °C rev-vdW-DF2 favours solid C after Pt(CH2CHCH2)2, by 1.39 eV an atom; and Pt3O4 after O2, by 0.12 eV an atom. The model keeps such atoms on top, for another dose to remove, so a real film may be less pure, or that solid. As the precursor lands, a ligand already lets go of much of its hold on the metal, so its binding includes that, and its first barriers aren't those of the whole molecule. Whether a search finds such a form is partly chance, and can make similar precursors' binding differ by over 2 eV. The precursor's carbon has no sink in the model's main runs, so any that stays shuts the face, and limits the growth by assumption. A lack of deposition by the precursor alone, or a window's upper end, is therefore no sign that it's stable. In the other limit, if its carbon can also become graphite with no barrier, which may be too easy, the precursor alone first goes on depositing at 50 °C in rev-vdW-DF2. Only bare C atoms and chains become graphite, so any other fragments can jam the face, and delay that by over 100 K. PtO2 leaves as fast as its vapour pressure in the model allows at 450 to 500 °C in optB88-vdW. That rate is an upper bound, and the pressure can be several powers of ten off, so any etching, onset or end of growth there is unsure. Growth counts as self-limited at 275 to 325 °C in rev-vdW-DF2; 300 to 400 °C in r²SCAN+rVV10; 300 °C in optB88-vdW, though it's unlimited at a lower temperature. Only thresholds tell the two apart, so it may still rise in step with the dose. At 125 °C in r²SCAN+rVV10 the cycles don't settle, but swing, and their mean is given. Such swings need the model's uniform layer, and may not be real.", "r²SCAN+rVV10": 100.0, "RPBE": 0.0}, {"member": "Pt(CH3)2(CO)2", "note": "The precursor's carbon has no sink in the model's main runs, so any that stays shuts the face, and limits the growth by assumption. A lack of deposition by the precursor alone, or a window's upper end, is therefore no sign that it's stable. In the other limit, if its carbon can also become graphite with no barrier, which may be too easy, the precursor alone first goes on depositing at 125 °C in rev-vdW-DF2. Only bare C atoms and chains become graphite, so any other fragments can jam the face, and delay that by over 100 K. PtO2 leaves as fast as its vapour pressure in the model allows at 450 to 500 °C in optB88-vdW. That rate is an upper bound, and the pressure can be several powers of ten off, so any etching, onset or end of growth there is unsure. Growth counts as self-limited at 175 to 200 °C in RPBE, though it's unlimited at a lower temperature. Only thresholds tell the two apart, so it may still rise in step with the dose.", "rev-vdW-DF2": 0.0, "r²SCAN+rVV10": 0.0, "optB88-vdW": 0.0, "RPBE": 0.0}, {"member": "Pt(CH3)2(cod)", "note": "With shared crowding, 0 K. At 325 °C rev-vdW-DF2 favours solid C after Pt(CH3)2(cod), by 1.04 eV an atom; and Pt3O4 after O2, by 0.10 eV an atom. The model keeps such atoms on top, for another dose to remove, so a real film may be less pure, or that solid. As the precursor lands, a ligand already lets go of much of its hold on the metal, so its binding includes that, and its first barriers aren't those of the whole molecule. Whether a search finds such a form is partly chance, and can make similar precursors' binding differ by over 2 eV. The precursor's carbon has no sink in the model's main runs, so any that stays shuts the face, and limits the growth by assumption. A lack of deposition by the precursor alone, or a window's upper end, is therefore no sign that it's stable. In the other limit, if its carbon can also become graphite with no barrier, which may be too easy, the precursor alone first goes on depositing at 450 °C in rev-vdW-DF2. Only bare C atoms and chains become graphite, so any other fragments can jam the face, and delay that by over 100 K. PtO2 leaves as fast as its vapour pressure in the model allows at 450 to 500 °C in optB88-vdW. That rate is an upper bound, and the pressure can be several powers of ten off, so any etching, onset or end of growth there is unsure. Up to 400 °C the film is etched as PtO2 in only some functionals (300 to 400 °C in RPBE), so that may be their error. At 300 °C that gas's vapour pressure is about 1e-11 Pa in rev-vdW-DF2, 1e-18 Pa in r²SCAN+rVV10, 1e-12 Pa in optB88-vdW and 1e2 Pa in RPBE.", "rev-vdW-DF2": 175.0, "optB88-vdW": 175.0, "RPBE": 0.0}, {"member": "Pt(CH3)3Cp", "note": "With shared crowding, 175 K. At 325 °C rev-vdW-DF2 favours solid C after Pt(CH3)3Cp, by 1.01 eV an atom; and Pt3O4 after O2, by 0.10 eV an atom. The model keeps such atoms on top, for another dose to remove, so a real film may be less pure, or that solid. As the precursor lands, a ligand already lets go of much of its hold on the metal, so its binding includes that, and its first barriers aren't those of the whole molecule. Whether a search finds such a form is partly chance, and can make similar precursors' binding differ by over 2 eV. The precursor's carbon has no sink in the model's main runs, so any that stays shuts the face, and limits the growth by assumption. A lack of deposition by the precursor alone, or a window's upper end, is therefore no sign that it's stable. In the other limit, if its carbon can also become graphite with no barrier, which may be too easy, the precursor alone first goes on depositing at 425 °C in rev-vdW-DF2. Only bare C atoms and chains become graphite, so any other fragments can jam the face, and delay that by over 100 K. PtO2 leaves as fast as its vapour pressure in the model allows at 450 to 500 °C in optB88-vdW. That rate is an upper bound, and the pressure can be several powers of ten off, so any etching, onset or end of growth there is unsure. Up to 400 °C the film is etched as PtO2 in only some functionals (300 to 400 °C in RPBE), so that may be their error. At 300 °C that gas's vapour pressure is about 1e-11 Pa in rev-vdW-DF2, 1e-18 Pa in r²SCAN+rVV10, 1e-12 Pa in optB88-vdW and 1e2 Pa in RPBE.", "rev-vdW-DF2": 200.0, "optB88-vdW": 200.0, "RPBE": 0.0}, {"member": "Pt(MeCp)(CH3)3", "note": "With shared crowding, 125 K. At 325 °C rev-vdW-DF2 favours solid C after Pt(MeCp)(CH3)3, by 0.99 eV an atom; and Pt3O4 after O2, by 0.10 eV an atom. The model keeps such atoms on top, for another dose to remove, so a real film may be less pure, or that solid. The precursor's carbon has no sink in the model's main runs, so any that stays shuts the face, and limits the growth by assumption. A lack of deposition by the precursor alone, or a window's upper end, is therefore no sign that it's stable. In the other limit, if its carbon can also become graphite with no barrier, which may be too easy, the precursor alone first goes on depositing at 425 °C in rev-vdW-DF2. Only bare C atoms and chains become graphite, so any other fragments can jam the face, and delay that by over 100 K. PtO2 leaves as fast as its vapour pressure in the model allows at 450 to 500 °C in optB88-vdW. That rate is an upper bound, and the pressure can be several powers of ten off, so any etching, onset or end of growth there is unsure. Up to 400 °C the film is etched as PtO2 in only some functionals (300 to 400 °C in RPBE), so that may be their error. At 300 °C that gas's vapour pressure is about 1e-11 Pa in rev-vdW-DF2, 1e-18 Pa in r²SCAN+rVV10, 1e-12 Pa in optB88-vdW and 1e2 Pa in RPBE.", "rev-vdW-DF2": 175.0, "optB88-vdW": 175.0, "RPBE": 0.0}, {"member": "Pt(PF3)4", "note": "With shared crowding, 0 K. At 75 °C rev-vdW-DF2 favours solid Pt3O4 after O2, by 0.13 eV an atom. The model keeps such atoms on top, for another dose to remove, so a real film may be less pure, or that solid. PtO2 leaves as fast as its vapour pressure in the model allows at 450 to 500 °C in optB88-vdW. That rate is an upper bound, and the pressure can be several powers of ten off, so any etching, onset or end of growth there is unsure. Up to 400 °C the film is etched as PtO2 in only some functionals (300 to 400 °C in RPBE), so that may be their error. At 300 °C that gas's vapour pressure is about 1e-11 Pa in rev-vdW-DF2, 1e-18 Pa in r²SCAN+rVV10, 1e-12 Pa in optB88-vdW and 1e2 Pa in RPBE.", "RPBE": 0.0}, {"member": "Pt(acac)2", "note": "With shared crowding, 125 K. The precursor's own deposition leaves 0 K of rev-vdW-DF2's window if its carbon can also become graphite with no barrier. At 325 °C rev-vdW-DF2 favours solid C after Pt(acac)2, by 1.12 eV an atom; and Pt3O4 after O2, by 0.10 eV an atom. The model keeps such atoms on top, for another dose to remove, so a real film may be less pure, or that solid. The precursor's carbon has no sink in the model's main runs, so any that stays shuts the face, and limits the growth by assumption. A lack of deposition by the precursor alone, or a window's upper end, is therefore no sign that it's stable. In the other limit, if its carbon can also become graphite with no barrier, which may be too easy, the precursor alone first goes on depositing at 175 °C in rev-vdW-DF2. Only bare C atoms and chains become graphite, so any other fragments can jam the face, and delay that by over 100 K. PtO2 leaves as fast as its vapour pressure in the model allows at 450 to 500 °C in optB88-vdW. That rate is an upper bound, and the pressure can be several powers of ten off, so any etching, onset or end of growth there is unsure. Up to 400 °C the film is etched as PtO2 in only some functionals (300 to 400 °C in RPBE), so that may be their error. At 300 °C that gas's vapour pressure is about 1e-11 Pa in rev-vdW-DF2, 1e-18 Pa in r²SCAN+rVV10, 1e-12 Pa in optB88-vdW and 1e2 Pa in RPBE.", "rev-vdW-DF2": 175.0, "r²SCAN+rVV10": 100.0, "optB88-vdW": 125.0, "RPBE": 0.0}]}]}